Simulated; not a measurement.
{"title": "Diffusion of Fe through RhSi, as an interstitial", "series": ["Fe in silicides, between the sites", "Guests in RhSi, between the sites"], "method": "Plane-wave PAW DFT in our DFT code, in a neutral periodic cell of the ideal crystal, of fixed size, at 0 K, with no zero-point energy or spin–orbit coupling. The learned potential PET-OMat-S 1.0 proposed starting structures, and gives none of the values. r²SCAN relaxed them with quicker settings: a 2×2×2 k-mesh, a smearing of 0.2 eV, coarser grids, larger cores for a host's late metals, and plane waves that fade out around 390 eV. r²SCAN's energies are single points at those structures, on a 6×6×5 mesh (interpolated from a coarser one) with that cutoff at 510 eV and a search for lower electronic and magnetic states, and are extrapolated from a smearing of 0.1 eV to none. PBEsol, RPBE and optB86b-vdW gave single points on the coarse mesh, with spin only where r²SCAN has moments and with those structures stretched to each one's own lattice, and take r²SCAN's correction for the mesh.", "search": "The potential found 11 forms and tried 50 paths between them. r²SCAN then made 15 relaxations, screened the saddles that could matter by single points, and made 9 climbing-image elastic bands, from bent starts. No saddle's vibrations were calculated. The search lets the guest push out a host atom that stays near, but adds no other defect to the ideal crystal. This is diffusion through the perfect lattice, while in a real film grain boundaries are often much faster.", "definitions": "The migration barrier is the highest saddle of the lowest path found on which the guest can travel without end, over the defect's lowest form. The highest saddle over the guest's own element is the solution energy plus the barrier. The guest comes from body-centred cubic Fe, whose atoms' moments, in μB, are 2.6 in r²SCAN, 2.1 in PBEsol, 2.2 in RPBE and 2.1 in optB86b-vdW. A relaxation volume is by how much the defect would swell the crystal at a fixed shape (which the bulk modulus also assumes), and directions are on the conventional cell's three axes.", "known_errors": "Interstitials' barriers in compounds haven't been checked against measurements. In tests, a final mesh 1.6 times as dense moved 9 barriers by 0.01 eV on average (0.4% of their size, and 0.03 eV at most), and 21 vacancies' formation energies by 0.03 eV on average (1.4% of their size, and 0.13 eV at most). Cells of twice the size moved 14 barriers by 0.09 eV on average (3.0% of their size, and 0.39 eV at most), and 12 vacancies' formation energies by 0.07 eV on average (2.3% of their size, and 0.29 eV at most). VASP in our DFT code's place moved 7 barriers by 0.01 eV on average (0.3% of their size, and 0.02 eV at most), and 4 vacancies' formation energies by 0.01 eV on average (0.3% of their size, and 0.02 eV at most). The search can miss a lower path or form. Of 53 routes that a test searched again, twice as hard and with other potentials, 4 ended with a saddle or a resting form over 0.1 eV lower, and 2 with one that much higher, by up to 23% of the barrier. ", "host": {"name": "RhSi", "structure": "MnP type", "space_group": "Pnma (62)", "r²SCAN lattice constants, Å": [5.545, 3.092, 6.376], "r²SCAN bulk modulus, GPa": 218, "supercell": "96 sites, at least 11.26 Å from their images", "formation energy, eV per atom": {"r²SCAN": -0.85, "PBEsol": -0.89, "RPBE": -0.79, "optB86b-vdW": -0.78}, "r²SCAN mean Bader charges, e": {"Rh": -0.81, "Si": 0.81}, "r²SCAN chemical potentials, in eV from the pure elements'": {"Rh-rich": {"Rh": 0.0, "Si": -1.69}, "Si-rich": {"Rh": -1.69, "Si": 0.0}}}, "values": {"migration barrier, eV": {"r²SCAN": 1.34, "PBEsol": 1.59, "RPBE": 1.4, "optB86b-vdW": 1.61}, "solution energy, eV": {"r²SCAN": 2.27, "PBEsol": 2.18, "RPBE": 2.0, "optB86b-vdW": 1.98}, "highest saddle over the guest's own element, eV": {"r²SCAN": 3.6, "PBEsol": 3.78, "RPBE": 3.4, "optB86b-vdW": 3.58}, "directions": "That barrier is for travel along [0 1 0] or any equivalent.", "migration barrier within the (1 0 0) plane or any equivalent, eV": {"r²SCAN": 1.55, "PBEsol": 2.09, "RPBE": 1.75, "optB86b-vdW": 2.02}, "migration barrier in all three dimensions, eV": {"r²SCAN": 1.92, "PBEsol": 2.31, "RPBE": 1.96, "optB86b-vdW": 2.25}, "agreement": "r²SCAN, PBEsol, RPBE and optB86b-vdW put the migration barrier from 1.34 to 1.61 eV, a spread of 20% of r²SCAN's value."}, "rates": {"about": "Each is log₁₀ of a rate in s⁻¹, as ν exp(−E/kT) with that functional's energy. ν is 5 THz, the frequency in a sine-shaped well of the limiting hop's r²SCAN height, length and mass. That leaves out the entropy and the number of equivalent hops, which can add two or more decades, and an error of 0.1 eV is 0.75 decades at 400 °C.", "one interstitial's passages over the highest saddle": {"100 °C": {"r²SCAN": -5.3, "PBEsol": -8.8, "RPBE": -6.2, "optB86b-vdW": -9.0}, "400 °C": {"r²SCAN": 2.7, "PBEsol": 0.8, "RPBE": 2.2, "optB86b-vdW": 0.7}, "800 °C": {"r²SCAN": 6.4, "PBEsol": 5.2, "RPBE": 6.1, "optB86b-vdW": 5.2}}}, "the lowest form, in r²SCAN": {"form": "The guest lies off the sites, 1.84 Å from the nearest.", "guest's nearest atoms' distances, Å": {"Si": [2.14, 2.14, 2.18, 2.35], "Rh": [2.45, 2.45, 2.56, 2.56, 2.62, 2.72]}, "guest's Bader charge, e": -0.45, "guest's Bader volume, Å³": 10.7, "guest's moment, μB": 2.0, "relaxation volume, Å³": 14.5, "atoms around the guest (x y z from it, Å)": "Si -0.04 1.80 -1.16; Si -0.04 -1.80 -1.16; Si 2.17 0.00 -0.18; Si -0.80 0.00 2.21; Rh 1.01 1.80 1.32; Rh 1.01 -1.80 1.32; Rh -1.78 1.72 0.68; Rh -1.78 -1.72 0.68; Rh -1.78 0.00 -1.92; Rh 0.99 0.00 -2.53; Si -3.49 0.00 -0.23"}, "the highest saddle, in r²SCAN": {"on a hop in which": "an atom of Si moves 1.76 Å and the guest moves 1.72 Å", "guest's nearest atoms' distances, Å": {"Si": [2.24, 2.27, 2.61, 2.74], "Rh": [2.4, 2.45, 2.63, 2.67]}, "guest's Bader charge, e": 0.27, "guest's Bader volume, Å³": 11.2, "guest's moment, μB": 2.67, "relaxation volume, Å³": 15.6, "atoms around the guest (x y z from it, Å)": "Si 0.32 0.55 2.15; Si -2.05 -0.95 -0.29; Rh -0.92 0.66 -2.12; Rh 1.96 0.63 -1.33; Si 0.12 -2.57 0.40; Rh 1.88 -1.12 1.46; Rh -0.95 -1.34 2.10; Si -1.86 2.00 -0.29; Si 0.84 -0.91 -2.83; Rh -0.89 -2.41 -1.84; Rh 1.83 2.21 1.41; Rh -0.96 2.38 1.95; Rh 1.88 -2.41 -1.23"}, "path": {"about": "Energies here are r²SCAN's with the quicker settings, over form A, which is the lowest with the final ones. These hops can be repeated without end, and each round advances the guest by 3.09 Å along [0 1 0] on average.", "forms": {"A": {"energy, eV": 0.0, "form": "The guest lies off the sites, 1.84 Å from the nearest."}, "B": {"energy, eV": 1.13, "form": "The guest is on a site of Si, 0.31 Å from its centre. An atom of Si lies off the sites, 2.2 Å from the guest."}}, "hops": [{"from": "A", "to": "B", "in which": "an atom of Si moves 1.76 Å and the guest moves 1.72 Å", "top, eV": 1.33}, {"from": "B", "to": "A", "in which": "an atom of Si moves 1.76 Å and the guest moves 1.72 Å", "top, eV": 1.33}]}, "run_times": ["r²SCAN relaxation of the perfect supercell, in our DFT code (96 atoms): 36 s on 16 vCPUs (AMD EPYC).", "r²SCAN single points at the full cutoff, on the fine mesh with a search for lower electronic states, and on the coarse mesh, in our DFT code, 6 runs (96 to 97 atoms): 27 to 72 s each on one H100.", "single points in PBEsol, RPBE, optB86b-vdW, in our DFT code, 2 runs (96 to 97 atoms): 10 to 81 s each on one H100.", "relaxations of a reference crystal or molecule in each functional, in our DFT code, 8 runs (1 to 8 atoms): 6 to 96 s each on 8 vCPUs (AMD EPYC, AMD EPYC 9755).", "a search for forms and paths with the learned potential PET-OMat-S 1.0, which only proposes structures (97 atoms): 838 s on 8 vCPUs (AMD EPYC).", "a stretch of the search for the lowest path, which is many r²SCAN relaxations and elastic bands, in our DFT code (97 atoms): 356 s on one H100."]}